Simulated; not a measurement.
{"formula": "FrK(ClO4)2", "space_group": "R-3m", "property": "orbital make-up of the electronic states", "method": {"name": "r²SCAN, with Löwdin's projections of the states", "program": "our DFT code", "known_error": "In our tests on 61 crystals, our DFT code and VASP agreed within 0.05 eV on a centre and 1 point on a share nine times in ten, but another choice of orbitals often changes a share by 10 to 60% of itself, and typically moves a centre by 0.1 eV, or by 0.3 for an early metal's d and 0.7 for a metal's p."}, "notes": ["Our DFT code projects the states on free atoms' orbitals, made orthogonal by Löwdin's method, and our own script averages over energy, so counts and shares are approximate.", "A shell's centre is the mean energy of the middle 80% of its filled states, over all its element's atoms, and its marks are the means around their 10% and 90% points. Its count includes its share of the bonds, so a formally empty shell has one too.", "What a shell has below the lowest energy that is counted, as in the 2s bands of N, O and F, is left out, so its count can be short.", "Energies are from the valence-band top, and states are counted down to −12 eV, or −17 for K 3p. A shell may have gaps between its marks, so its centre is a mean and needn't be a level. Weight in a distant band can pull a mark far out, and the centre too.", "The shares of the highest filled and the lowest empty state are means over any states that are degenerate with them. Those within 0.3 eV can differ, since a flatter band nearby can outweigh that state.", "The values leave out spin–orbit coupling.", "The remaining notes are on the crystal's structure and ground state.", "Nearly all the compounds of Fr from which the hull is built are copies of like elements' compounds, so a missing competing phase is likelier than usual.", "The gap in r²SCAN is typically 20 to 30% too narrow, by our tests."], "caution": "Some of these results are doubtful; see the notes after them.", "values": {"filled_shells": {"K 3p": {"electrons_per_atom": 6.0, "centre_eV": -10.51, "lower_mark_eV": -10.7, "upper_mark_eV": -10.0}, "Cl 3p": {"electrons_per_atom": 1.4, "centre_eV": -6.96, "lower_mark_eV": -7.1, "upper_mark_eV": -5.8}, "O 2p": {"electrons_per_atom": 4.7, "centre_eV": -2.47, "lower_mark_eV": -7.1, "upper_mark_eV": -0.1}}, "shares_within_0.3_eV_of_the_valence_band_top_percent": {"O 2p": 99, "the rest": 1}, "shares_within_0.3_eV_of_the_conduction_band_bottom_percent": {"O 2p": 15, "the rest": 85}, "shares_of_the_highest_filled_state_percent": {"O 2p": 99, "the rest": 1}, "shares_of_the_lowest_empty_state_percent": {"O 2p": 13, "the rest": 87}}, "structure": {"cell": {"a": 5.797, "c": 21.931}, "sites": [["Fr", "3a", 0, 0, 0], ["K", "3b", 0, 0, 0.5], ["Cl", "6c", 0, 0, 0.2322], ["O", "6c", 0, 0, 0.1662], ["O", "18h", 0.136, 0.864, 0.2547]], "relaxed_in": "r²SCAN", "starting_structure": "a guess, made by putting other elements into another crystal's structure, with its cell estimated from like compounds, by learned potentials and a fit to DFT's volumes"}, "ground_state": {"method": "r²SCAN", "program": "our DFT code", "energy_above_hull_meV_per_atom": 22, "magnetic_order": "none"}, "notes_on_the_results": {"notes": ["The highest energy at which K 3p holds most of the states is −10.42 eV, and the next band begins 0.45 eV above that.", "The rest of the states lies in shells that aren't named, such as most elements' outer s, or in no orbital, as between the atoms. At the conduction-band bottom it is so large that the named shells are a poor description. Most metals' empty p shells aren't projected on, so their neighbours' counts and shares take in part of that weight."]}, "run_times": {"this_property": ["Our DFT code, r²SCAN single point with density of states (12 atoms, 5×5×5 k-mesh, 12×12×12 k-mesh for the density of states): 20 s on 16 vCPUs (Intel Xeon)."]}}